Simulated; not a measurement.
{"material": "amorphous Si₅₃Mg₃₂Al₁₅ oxide", "family": "silicate, aluminate and oxynitride glasses", "design": {"Al": 15, "Mg": 32, "Sr": 0, "La": 0, "Y": 0, "Sc": 0, "Ta": 0, "Ti": 0, "nitrogen": 0}, "nominal_atomic_percent": {"Si": 20.34, "Mg": 12.28, "Al": 5.76, "O": 61.61}, "method": "One small cell of this glass, which a learned potential quenched from the melt. r²SCAN in the DFT code relaxed the atoms without spin, in a cell whose volume the potential had set, and HSE06 was run on the result. A gap lies between a cell's highest filled and lowest empty levels at Γ, so tail and defect states count. The formation energy is from the elements' crystals and O₂ and N₂ molecules, with no correction. The quench is many orders of magnitude faster than any real melt's, and the glass has no hydrogen or pores, so a deposited film may be denser or lighter. This composition may crystallise or unmix when it is really melted.", "check_against_measurements": "None of these values has been checked against measurements.", "atoms_in_the_cell": {"Al": 4, "Mg": 10, "O": 48, "Si": 16}, "shows_crystalline_order": false, "formation_energy_ev_per_atom": -2.945, "r2scan_gap_ev": 4.5, "hse06_gap_ev": 5.619, "relaxation": {"converged": true, "steps": 6, "energy_change_ev": -0.063, "largest_force_left_ev_per_angstrom": 0.023}, "structure_from_the_learned_potential": {"cubic_cell_side_angstrom": 10.095, "positions_angstrom": {"Al": [[0.298, 4.381, 7.588], [9.087, 6.153, 2.977], [7.704, 7.834, 8.031], [4.636, 0.74, 1.584]], "Mg": [[9.756, 8.643, 1.751], [1.659, 5.882, 0.818], [7.812, 8.483, 4.669], [8.507, 5.686, 6.116], [7.625, 3.731, 1.915], [6.814, 1.588, 3.793], [1.921, 8.138, 3.581], [7.428, 3.411, 8.688], [6.41, 8.322, 2.174], [6.258, 6.02, 9.725]], "O": [[9.376, 4.321, 2.777], [8.914, 0.083, 0.592], [4.133, 2.397, 1.465], [7.947, 7.503, 6.366], [0.413, 9.413, 3.443], [4.582, 2.385, 7.542], [6.534, 3.495, 4.003], [7.732, 5.732, 4.275], [9.78, 6.341, 1.195], [2.601, 0.784, 6.948], [6.158, 4.795, 1.268], [0.925, 9.049, 10.071], [0.353, 0.851, 5.738], [3.481, 5.06, 1.412], [2.098, 7.633, 1.636], [1.516, 4.077, 4.114], [3.285, 9.951, 0.987], [7.26, 1.641, 9.347], [3.322, 9.057, 4.351], [5.091, 5.705, 3.439], [5.964, 8.642, 4.088], [5.034, 0.757, 3.29], [8.449, 4.206, 0.153], [5.509, 5.403, 5.803], [5.038, 0.484, 5.778], [8.285, 0.372, 4.375], [4.593, 9.848, 8.199], [1.557, 3.5, 1.551], [7.51, 1.844, 1.955], [0.415, 0.955, 8.452], [6.171, 9.998, 1.015], [8.136, 6.538, 9.196], [0.221, 1.911, 3.311], [8.847, 9.04, 8.399], [3.278, 7.909, 9.34], [1.214, 3.008, 7.162], [8.65, 4.236, 7.407], [5.263, 7.109, 1.175], [2.857, 6.112, 5.106], [5.656, 4.442, 8.711], [3.127, 3.565, 9.446], [8.265, 7.758, 2.735], [6.01, 7.713, 8.631], [0.575, 6.531, 3.841], [0.47, 5.5, 6.2], [0.554, 5.306, 9.138], [3.476, 4.874, 7.298], [4.117, 7.445, 6.926]], "Si": [[4.504, 8.241, 8.289], [4.033, 5.979, 6.249], [2.492, 8.687, 0.462], [9.217, 5.566, 9.928], [4.969, 5.683, 1.853], [4.193, 0.879, 7.105], [1.367, 5.511, 4.862], [9.815, 9.889, 9.294], [3.12, 3.48, 0.961], [1.12, 1.428, 7.038], [4.752, 9.676, 4.416], [7.436, 0.93, 0.645], [0.618, 3.409, 2.931], [4.246, 3.805, 8.261], [6.233, 5.015, 4.375], [9.895, 0.609, 4.224]]}}, "structure_relaxed_by_dft": {"cubic_cell_side_angstrom": 10.095, "positions_angstrom": {"Al": [[0.301, 4.378, 7.581], [9.097, 6.166, 2.984], [7.705, 7.83, 8.053], [4.636, 0.746, 1.587]], "Mg": [[9.744, 8.694, 1.76], [1.664, 5.904, 0.776], [7.778, 8.496, 4.711], [8.499, 5.693, 6.134], [7.637, 3.708, 1.908], [6.796, 1.598, 3.789], [1.9, 8.16, 3.574], [7.445, 3.394, 8.683], [6.4, 8.316, 2.192], [6.253, 6.007, 9.733]], "O": [[9.378, 4.338, 2.783], [8.907, 0.083, 0.587], [4.165, 2.412, 1.448], [7.917, 7.498, 6.389], [0.422, 9.443, 3.429], [4.56, 2.364, 7.549], [6.556, 3.512, 3.989], [7.747, 5.757, 4.279], [9.784, 6.331, 1.194], [2.575, 0.746, 6.946], [6.171, 4.783, 1.273], [0.927, 9.07, 10.064], [0.338, 0.865, 5.725], [3.493, 5.067, 1.413], [2.099, 7.639, 1.623], [1.518, 4.075, 4.122], [3.28, 9.953, 0.999], [7.244, 1.627, 9.333], [3.306, 9.042, 4.357], [5.113, 5.736, 3.449], [5.951, 8.637, 4.103], [5.025, 0.745, 3.292], [8.474, 4.176, 0.15], [5.541, 5.403, 5.81], [5.018, 0.466, 5.777], [8.277, 0.37, 4.359], [4.58, 9.841, 8.199], [1.567, 3.495, 1.552], [7.487, 1.831, 1.949], [0.38, 0.98, 8.438], [6.165, 9.982, 1.009], [8.136, 6.519, 9.206], [0.185, 1.928, 3.3], [8.852, 9.042, 8.39], [3.28, 7.902, 9.347], [1.219, 3.006, 7.138], [8.657, 4.241, 7.416], [5.261, 7.099, 1.176], [2.88, 6.093, 5.108], [5.67, 4.412, 8.71], [3.132, 3.577, 9.451], [8.277, 7.772, 2.737], [6.002, 7.719, 8.655], [0.599, 6.545, 3.849], [0.475, 5.504, 6.197], [0.557, 5.31, 9.133], [3.5, 4.868, 7.298], [4.14, 7.44, 6.921]], "Si": [[4.504, 8.237, 8.291], [4.06, 5.97, 6.247], [2.492, 8.7, 0.457], [9.223, 5.547, 9.934], [4.988, 5.675, 1.861], [4.17, 0.863, 7.098], [1.381, 5.511, 4.867], [9.808, 9.897, 9.287], [3.131, 3.484, 0.972], [1.11, 1.425, 7.031], [4.733, 9.666, 4.411], [7.417, 0.919, 0.628], [0.617, 3.42, 2.934], [4.256, 3.79, 8.264], [6.256, 5.026, 4.372], [9.88, 0.62, 4.214]]}}, "run_times": ["a learned potential's quench at 7 K/ps in LAMMPS, 4 melts to a run, 4 runs (399 to 401 atoms): 3,606 to 3,972 s each on 4 vCPUs (AMD EPYC).", "a learned potential's quench of 6 small cells in LAMMPS (78 atoms): 315 s on 4 vCPUs (AMD EPYC).", "r²SCAN relaxation, 6 runs (78 to 81 atoms): 30 to 50 s each on 16 vCPUs (Intel Xeon).", "r²SCAN single point, 6 runs (78 to 81 atoms): 8 to 13 s each on 16 vCPUs (Intel Xeon).", "HSE06 single point, 6 runs (78 to 81 atoms): 18 to 32 s each on 16 vCPUs (Intel Xeon)."]}